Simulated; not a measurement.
{"reaction": "Ti(N(CH3)2)3Cp + Al(CH3)3 → Ti(N(CH3)2)3(CH3) + Al(CH3)2Cp", "what": "Exchange of ligands in the gas: Cp on Ti changes places with CH3 on the Al of Al(CH3)3.", "abbreviations": {"Cp": "cyclopentadienyl, C5H5"}, "about": "One reaction of two uncharged molecules in the gas. The first is a precursor for atomic layer or chemical vapour deposition, a fragment of one or the product of its earlier exchanges, and the other a co-reactant, etchant, by-product or radical that it may meet. Such reactions run where doses overlap, and are only analogues of those on a surface. The reaction was listed by rule, so the same pair may react faster in another way, and its molecules may never have been made. Each is taken as a monomer, though some, such as BH3 and many of Al's, dimerise. Formulas show which atoms are joined, and no multiple bonds.", "method": {"program": "PySCF 2.15.1, in Gaussian basis sets with density fitting. Elements beyond Kr have scalar-relativistic core potentials, and lighter ones no relativity.", "search": "The learned potential OrbMol-v2 searched each molecule's shapes, conformers and spins. It sought the path from random guesses with the bonds half made, and by drawing the free molecules together, and followed each saddle down on both sides. Isomers of one complex are taken to interconvert freely.", "structures": "The lowest few forms of each molecule and the lowest path's saddles were relaxed in ωB97X-D3(BJ), in def2-TZVP with def2-SVP on C and H. So were that path's intermediates, and the reactants' complex and the deepest one where the potential binds them by over 34 kJ/mol, in one whole spin. That functional also gave the harmonic vibrations (by finite differences), the dipoles, the Mayer bond orders and the Hirshfeld charges, whose free atoms are spherical, spin-restricted Hartree–Fock ones.", "energies": "Single points on those structures in def2-TZVPD, with no counterpoise correction. ωB97M-V is the main method, and each molecule has the spin that is lowest in it. Open shells are unrestricted, and so is a singlet saddle, pair's complex or molecule with a partly filled d shell, where ωB97X-D3(BJ) finds that lower. Those states were tested for stability only in that functional, from which the others start. The d⁰ molecules of Cr, Ru and Os were tested too, unless a doubt says otherwise, but are taken as open shells only where all four functionals prefer that by 8 kJ/mol or more, since exact exchange favours it. Other singlet molecules are restricted and untested. r²SCAN has no exact exchange, and usually puts barriers too low. Spin–orbit coupling is left out, but for the levels of free O, OH and halogen atoms, which are from separate first-order PBE0 runs in our DFT code.", "thermal_terms": "Ideal gases at 1 bar, of rigid rotors with unscaled harmonic vibrations, each in one conformer. The entropy of modes under about 100 cm⁻¹ is damped by Grimme's formula. All the methods share these terms."}, "known_errors": ["Against measurements on small molecules, ωB97M-V missed three of our five marks. Its reaction enthalpies are off by 7 kJ/mol on average (8%) in 27 cases with no transition metal, which passed, and by 20 (24%) in 14 with one, which missed. Its 16 rates of abstraction are off threefold on average, which passed. Its 12 other rates are off twentyfold, and their changes between like cases by 106%, which missed. The worst are its only two of transition metals: Ti(NMe2)4 with NH3 is ten million times too slow, for no known reason, and Fe(CO)4 with H2, which changes spin, 20,000 times too fast. Its 20 activation energies are off by 7 kJ/mol (42%), which missed. In that order CCSD(T), which lacks that Ti case, is off by 6%, 16%, elevenfold, eightfold and 21%. Four more cases have no calculated rate. Nearly all the rates are of silanes and germanes, and none is of Mo, W, Ru, Rh or Ir, nor of an exchange between centres, a silylation, an addition to an oxo or a transfer of O.", "In 47 random cases with a rate, most of them small, a separate search from other random starts gave one over ten times higher in 1 (2%), by 300,000 times, and over ten times lower in 2.", "DFT refines only the potential's lowest saddle for a stage, unless that fails. "], "molecules": {"Ti(N(CH3)2)3Cp": {"spin": "singlet", "reacting_bonds": ["Ti–C 2.39 Å, order 0.39; summed over that group's 5 donor atoms, 1.74"], "dipole_D": 0.39, "symmetry_number": 1}, "Al(CH3)3": {"spin": "singlet", "reacting_bonds": ["Al–C 1.96 Å, order 1.05"], "dipole_D": 0.01, "symmetry_number": 6}, "Ti(N(CH3)2)3(CH3)": {"spin": "singlet", "reacting_bonds": ["Ti–C 2.11 Å, order 1.11"], "dipole_D": 1.3, "symmetry_number": 3}, "Al(CH3)2Cp": {"spin": "singlet", "reacting_bonds": ["Al–C 2.26 Å, order 0.42; summed over that group's 5 donor atoms, 1.88"], "charges_e": ["Al +0.50"], "dipole_D": 0.93, "symmetry_number": 1}}, "reaction_enthalpy_at_298_K_kJ_mol": {"ωB97M-V": 70.0, "PW6B95-D3(BJ)": 71.4, "PBE0-D3(BJ)": 67.3, "r²SCAN-D4": 69.4, "range": "4.1 kJ/mol, 6% of their mean size", "signs": "agree"}, "of_which_zero_point_kJ_mol": -3.7, "reaction_entropy_at_298_K_J_mol_K": 19.5, "ωB97M-V_reaction_free_energy_at_1_bar_kJ_mol": {"100 °C": 62.8, "200 °C": 60.8, "300 °C": 58.9, "400 °C": 56.9}, "paths": [{"whole_spin": "singlet", "tries": 272, "path": "The lowest found, which DFT didn't confirm whole, so it has no rate. A lower one may exist.", "stages": [{"imaginary_mode_cm-1": "47i", "enthalpy_over_the_free_reactants_at_298_K_kJ_mol": {"ωB97M-V": 74.2, "PW6B95-D3(BJ)": 68.8, "PBE0-D3(BJ)": 66.1, "r²SCAN-D4": 61.1, "range": "13.1 kJ/mol, 19% of their mean size", "signs": "agree"}, "of_which_zero_point_kJ_mol": 5.9, "entropy_at_298_K_J_mol_K": -207.9, "parting": ["Ti–C 2.44 Å, order 0.47; summed over that group's 5 donor atoms, 0.87", "Al–C 1.99 Å, order 0.97"], "forming": ["Ti–C 3.17 Å, order 0.16", "Al–C 2.27 Å, order 0.37; summed over that group's 5 donor atoms, 0.55"], "charge_on_the_first_reactants_atoms_e": 0.27, "structure_Å": "Ti 0.00 0.00 0.00; C 0.88 2.83 0.30; H 0.47 2.86 -0.72; H 1.93 3.16 0.27; H 0.32 3.56 0.92; N 0.76 1.49 0.86; C 1.27 1.46 2.22; H 2.34 1.73 2.26; H 0.72 2.16 2.87; H 1.17 0.46 2.67; C 2.48 -1.44 0.84; H 3.42 -1.10 0.37; H 2.34 -0.87 1.76; H 2.61 -2.50 1.12; N 1.36 -1.29 -0.06; C 1.51 -2.15 -1.23; H 1.42 -3.21 -0.94; H 2.50 -2.00 -1.69; H 0.75 -1.94 -1.98; C -1.44 0.96 -2.47; H -1.46 2.03 -2.76; H -1.51 0.36 -3.39; H -2.32 0.75 -1.86; N -0.22 0.65 -1.74; C 0.98 0.85 -2.53; H 1.88 0.63 -1.94; H 0.98 0.21 -3.43; H 1.06 1.90 -2.87; C -3.64 -1.18 1.25; H -4.48 -1.87 1.20; C -2.48 -1.36 2.05; H -2.38 -2.05 2.88; C -1.61 -0.23 1.82; H -0.81 0.06 2.50; C -2.28 0.62 0.89; H -1.93 1.61 0.57; C -3.49 0.01 0.51; H -4.19 0.39 -0.23; Al -1.76 -3.09 0.77; C -3.18 -4.45 1.00; H -2.80 -5.45 0.73; H -3.52 -4.53 2.05; H -4.08 -4.27 0.38; C -0.12 -3.56 1.78; H -0.38 -4.27 2.59; H 0.63 -4.08 1.15; H 0.39 -2.70 2.24; C -1.74 -2.42 -1.09; H -2.79 -2.40 -1.41; H -1.23 -3.17 -1.72; H -1.33 -1.45 -1.43"}, {"no_saddle_in_DFT": "The potential has one between an intermediate with both the old and the new bonds and the products' complex. Its run crashed, or ran out of time or memory."}], "lowest_complexes_found": [{"what": "the reactants' complex", "enthalpy_over_the_free_reactants_at_298_K_kJ_mol": {"ωB97M-V": -93.8, "PW6B95-D3(BJ)": -95.3, "PBE0-D3(BJ)": -85.2, "r²SCAN-D4": -82.4, "range": "12.9 kJ/mol, 14% of their mean size", "signs": "agree"}, "entropy_at_298_K_J_mol_K": -238.2, "parting": ["Ti–C 2.34 Å, order 0.42; summed over that group's 5 donor atoms, 2.08", "Al–C 1.98 Å, order 1.04"], "forming": ["Ti–C 3.78 Å, order 0.04", "Al–C 3.59 Å, order 0.00"], "other_bonds_between_the_two": ["N–Al 2.05 Å, order 0.44"], "charge_on_the_first_reactants_atoms_e": 0.36}, {"what": "an intermediate with both the old and the new bonds", "enthalpy_over_the_free_reactants_at_298_K_kJ_mol": {"ωB97M-V": 66.6, "PW6B95-D3(BJ)": 55.7, "PBE0-D3(BJ)": 56.4, "r²SCAN-D4": 52.4, "range": "14.2 kJ/mol, 25% of their mean size", "signs": "agree"}, "entropy_at_298_K_J_mol_K": -210.6, "parting": ["Ti–C 2.70 Å, order 0.24; summed over that group's 5 donor atoms, 0.56", "Al–C 2.05 Å, order 0.68"], "forming": ["Ti–C 2.46 Å, order 0.54", "Al–C 2.14 Å, order 0.53; summed over that group's 5 donor atoms, 0.79"], "other_bonds_between_the_two": ["Ti–H 2.17 Å, order 0.12"], "charge_on_the_first_reactants_atoms_e": 0.15}]}], "run_times": ["search over shapes, conformers and spins, with the learned potential OrbMol-v2, 2 runs (32 to 38 atoms): 197 to 296 s each on 16 vCPUs (AMD EPYC).", "ωB97X-D3(BJ) relaxations and vibrations, and single points in four functionals, in PySCF, 2 runs (32 to 38 atoms): 3,421 to 7,321 s each on 16 vCPUs (AMD EPYC).", "search over shapes, conformers and spins, with the learned potential OrbMol-v2, 2 runs (13 to 19 atoms): 26 to 73 s each on 4 vCPUs (AMD EPYC).", "ωB97X-D3(BJ) relaxations and vibrations, and single points in four functionals, in PySCF (13 atoms): 320 s on 4 vCPUs (AMD EPYC).", "ωB97X-D3(BJ) relaxations and vibrations, and single points in four functionals, in PySCF (19 atoms): 802 s on 8 vCPUs (AMD EPYC).", "search for a reaction's path, with the learned potential OrbMol-v2 (51 atoms): 8,683 s on 16 vCPUs (AMD EPYC).", "ωB97X-D3(BJ) saddle search and vibrations, and single points in four functionals, in PySCF (51 atoms): 16,966 s on 32 vCPUs (AMD EPYC).", "a saddle search in PySCF, with no result as it passed its time limit: 60,004 s on 32 vCPUs (AMD EPYC).", "a saddle search in PySCF, with no result as it passed its time limit: 60,004 s on 60 vCPUs (Intel Xeon).", "ωB97X-D3(BJ) relaxation of a complex, its vibrations, and single points in four functionals, in PySCF, 2 runs (51 atoms): 19,496 to 19,817 s each on 32 vCPUs (AMD EPYC).", "search for a reaction's path, with the learned potential OrbMol-v2 (51 atoms): 9,451 s on 32 vCPUs (AMD EPYC)."]}